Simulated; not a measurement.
{"formula": "BaAg2In2", "space_group": "Pnma", "property": "orbital make-up of the electronic states", "method": {"name": "r²SCAN, with Löwdin's projections of the states", "program": "our DFT code", "known_error": "In our tests on 61 crystals, our DFT code and VASP agreed within 0.05 eV on a centre and 1 point on a share nine times in ten, but another choice of orbitals often changes a share by 10 to 60% of itself, and typically moves a centre by 0.1 eV, or by 0.3 for an early metal's d and 0.7 for a metal's p."}, "notes": ["Our DFT code projects the states on free atoms' orbitals, made orthogonal by Löwdin's method, and our own script averages over energy, so counts and shares are approximate.", "A shell's centre is the mean energy of the middle 80% of its filled states, over all its element's atoms, and its marks are the means around their 10% and 90% points. Its count includes its share of the bonds, so a formally empty shell has one too.", "Energies are from the Fermi level, and states are counted down to −12 eV, or −17 for Ba 5p, In 5s and In 5p. A shell may have gaps between its marks, so its centre is a mean and needn't be a level. Weight in a distant band can pull a mark far out, and the centre too.", "Densities of states are of both spins, and are converged to about 5%, except beside narrow peaks and in dips. Those at the Fermi level are averaged over about 0.1 eV, so beside a steep edge they take in its tail.", "The rest of the states lies in shells that aren't named, such as most elements' outer s, or in no orbital, as between the atoms. Most metals' empty p shells aren't projected on, so their neighbours' counts and shares take in part of that weight.", "The empty d shell of Ba is projected on for the shares, and not for the counts.", "The d shell of Ba is wide enough to take in part of the neighbours' states, so its weight at the Fermi level can be too high.", "These states are calculated without spin–orbit coupling, which would split Ba 5p and In 5p."], "structure": {"cell": {"a": 8.9, "b": 4.782, "c": 12.605}, "sites": [["Ba", "4c", 0.2203, 0.25, 0.168], ["Ag", "4c", 0.4145, 0.25, 0.4811], ["Ag", "4c", 0.4746, 0.25, 0.8368], ["In", "4c", 0.1045, 0.25, 0.4518], ["In", "4c", 0.1444, 0.25, 0.8601]], "relaxed_in": "r²SCAN", "starting_structure": "a guess, made by putting other elements into another crystal's structure, and relaxing or resizing it with learned potentials"}, "values": {"filled_shells": {"Ba 5p": {"electrons_per_atom": 6.0, "centre_eV": -13.85, "lower_mark_eV": -13.9, "upper_mark_eV": -13.6}, "Ag 4d": {"electrons_per_atom": 9.8, "centre_eV": -4.99, "lower_mark_eV": -5.8, "upper_mark_eV": -4.4}, "In 5s": {"electrons_per_atom": 1.4, "centre_eV": -5.28, "lower_mark_eV": -7.5, "upper_mark_eV": -1.5}, "In 5p": {"electrons_per_atom": 2.5, "centre_eV": -2.18, "lower_mark_eV": -6.1, "upper_mark_eV": -0.2}}, "states_at_the_fermi_level_per_eV_per_atom": 0.62, "mean_states_per_eV_per_atom_in_ranges_from_the_fermi_level": {"−1.5 to 0 eV": 0.46, "−0.3 to 0 eV": 0.59, "0 to 0.3 eV": 0.56, "0 to 1.5 eV": 0.42}, "shares_at_the_fermi_level_percent": {"In 5p": 58, "Ba 5d": 24, "Ag 4d": 5, "In 5s": 4, "the rest": 10}, "states_at_the_fermi_level_per_eV_per_atom_of_its_element": {"Ba 5d": 0.76, "Ag 4d": 0.07, "In 5s": 0.057, "In 5p": 0.89}}, "ground_state": {"method": "r²SCAN", "program": "our DFT code", "energy_above_hull_meV_per_atom": 30, "magnetic_order": "none"}, "notes_on_the_results": {"notes": ["Within 1.5 eV of the Fermi level the density of states, per eV and atom and averaged over about 0.1 eV, is highest (0.64) at +0.05 eV. Within 1.5 eV of the Fermi level it is lowest (0.31) at the lower end of that range."]}, "run_times": {"this_property": ["Our DFT code, r²SCAN single point with density of states, 2 runs (20 atoms, 96 k-points, 672-point k-mesh for the density of states): 76 to 79 s each on 16 vCPUs (AMD EPYC).", "Of these, the runs added for the analysis of the shells (methods run: r²SCAN) used 21 vCPU-minutes.", "Of these, the runs added for the analysis of the Fermi level (methods run: r²SCAN) used 20 vCPU-minutes.", "A calculation may also rest on runs that weren't added for it."]}}